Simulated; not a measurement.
{"series": "Single impacts of Xe at 6.8 eV on bare Pt(111), aimed at point 23 of an evenly scattered sequence", "what_changes": "the angle from the normal", "about": "These values are gathered from the members' own records, and the series may have further members that aren't given here. A pair of members is compared in the methods that have both. The methods disagree on it if two put it in opposite orders, each by more than any stated margin, and it's otherwise too close to tell if one is within that margin. Signs are counted likewise. A percentage is null where the mean size is within the margin. Agreement between methods doesn't show that they're right.", "quantities": [{"quantity": "the share of its energy that the projectile takes away, in %", "methods_and_checks": ["Each value is from one trajectory of a neutral atom into a slab at rest, by Born–Oppenheimer dynamics in VASP in the functional that is named. In r²SCAN this method passed our check against measured scattering and trapping of noble gases on Pt and W, which doesn't test damage or sputtering. The periodic cells are small, which can change what leaves and the damage. Such cells were tested against much larger ones with Ar, on a learned potential. Where either cell lost an atom off its top, both lost as many in about 70%. The counts of broken bonds differed by 28% of their mean. Bonds are judged by distance."], "members": [{"member": "30°", "note": "In r²SCAN: The Xe is reflected, and keeps 2.52 eV (37.0% of its energy). Nothing else leaves within 419 fs. No bond is left broken or new.", "r²SCAN": 37.0}, {"member": "45°", "note": "In r²SCAN: The Xe is reflected, and keeps 3.76 eV (55.3% of its energy). Nothing else leaves within 424 fs. No bond is left broken or new.", "r²SCAN": 55.3}]}, {"quantity": "the projectile's greatest depth beneath the host's highest atom, in Å", "methods_and_checks": ["Each value is from one trajectory of a neutral atom into a slab at rest, by Born–Oppenheimer dynamics in VASP in the functional that is named. In r²SCAN this method passed our check against measured scattering and trapping of noble gases on Pt and W, which doesn't test damage or sputtering."], "members": [{"member": "30°", "r²SCAN": -1.62}, {"member": "45°", "r²SCAN": -1.75}]}, {"quantity": "the greatest kinetic energy of any of the slab's atoms, in eV", "methods_and_checks": ["Each value is from one trajectory of a neutral atom into a slab at rest, by Born–Oppenheimer dynamics in VASP in the functional that is named. In r²SCAN this method passed our check against measured scattering and trapping of noble gases on Pt and W, which doesn't test damage or sputtering."], "members": [{"member": "30°", "r²SCAN": 1.35}, {"member": "45°", "r²SCAN": 0.77}]}, {"quantity": "the potential energy at the step with the greatest force on the projectile, in eV", "methods_and_checks": ["Single points in VASP on structures from one r²SCAN trajectory for each member, counted from the slab at rest and the projectile far away. All the methods share those structures, and what an impact leaves is partly chance, so their agreement doesn't make a jump between members a trend. No such energy has been checked against a measurement."], "members": [{"member": "30°", "r²SCAN": 3.85, "r²SCAN+rVV10": 3.5, "PBEsol": 3.13, "RPBE": 4.78}, {"member": "45°", "r²SCAN": 2.69, "r²SCAN+rVV10": 2.35, "PBEsol": 2.06, "RPBE": 3.55}], "agreement": {"margin": 0.2, "all methods": {"on_each_member's_sign": {"agree": 2, "disagree": 0}, "on_each_pair's_order": {"agree": 1, "disagree": 0}}, "r²SCAN+rVV10 against r²SCAN": {"on_each_member's_sign": {"agree": 2, "disagree": 0}, "on_each_pair's_order": {"agree": 1, "disagree": 0}, "mean_difference": -0.345, "mean_absolute_difference_as_percent_of_the_mean_size": 10.6, "mean_absolute_difference_in_changes_between_members_as_percent_of_their_mean_size": 0.9}, "PBEsol against r²SCAN": {"on_each_member's_sign": {"agree": 2, "disagree": 0}, "on_each_pair's_order": {"agree": 1, "disagree": 0}, "mean_difference": -0.675, "mean_absolute_difference_as_percent_of_the_mean_size": 20.6, "mean_absolute_difference_in_changes_between_members_as_percent_of_their_mean_size": 7.8}, "RPBE against r²SCAN": {"on_each_member's_sign": {"agree": 2, "disagree": 0}, "on_each_pair's_order": {"agree": 1, "disagree": 0}, "mean_difference": 0.895, "mean_absolute_difference_as_percent_of_the_mean_size": 27.4, "mean_absolute_difference_in_changes_between_members_as_percent_of_their_mean_size": 6.0}}}]}